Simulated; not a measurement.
{"series": "Adsorption of Ta(NMe2)5 on layered materials", "what_changes": "the material", "about": "These values are gathered from the members' own records, and the series may have further members that aren't given here. A pair of members is compared in the methods that have both. The methods disagree on it if two put it in opposite orders, each by more than any stated margin, and it's otherwise too close to tell if one is within that margin. Signs are counted likewise. A percentage is null where the mean size is within the margin. Agreement between methods doesn't show that they're right.", "quantities": [{"quantity": "adsorption energy, in eV", "methods_and_checks": ["Plane-wave PAW DFT, with one adsorbate in a periodic slab's cell. A learned potential proposed the poses, r²SCAN+rVV10 relaxed the best, and the other functionals took its lowest structure, which they relaxed again on metals and left as it was elsewhere, so another form may be lower in them. Each value is for the lowest structure found in which the adsorbate stays whole, counted from the clean slab and the free adsorbate, and is negative for binding. A member that reacted in every start, or in effect in its lowest structure, is missing. Reactions weren't searched for and no barrier was calculated, so a member with no remark on a lower product may be only metastable too. Members can also differ in their cell, as each one's coverage shows, and unlike surfaces in their slab's thickness and in how fully they're ended."], "members": [{"member": "a free sheet of graphene", "note": "0.8 per nm²; no bond to the surface; its class is unchecked against measurements", "r²SCAN+rVV10": -0.73, "rev-vdW-DF2": -0.69, "RPBE-D3": -0.72}, {"member": "a free monolayer of MoS₂", "note": "0.7 per nm²; no bond to the surface; its class is unchecked against measurements", "r²SCAN+rVV10": -0.81, "rev-vdW-DF2": -0.77, "RPBE-D3": -0.89, "HSE06-D3": -1.14, "ωB97M-V": -0.97}, {"member": "a free monolayer of WS₂", "note": "0.7 per nm²; no bond to the surface; its class is unchecked against measurements", "r²SCAN+rVV10": -0.8, "rev-vdW-DF2": -0.75, "RPBE-D3": -0.92, "HSE06-D3": -1.18, "ωB97M-V": -0.96}, {"member": "a free monolayer of WSe₂", "note": "0.7 per nm²; no bond to the surface; its class is unchecked against measurements", "r²SCAN+rVV10": -0.79, "rev-vdW-DF2": -0.71, "RPBE-D3": -0.93, "HSE06-D3": -1.22, "ωB97M-V": -0.97}], "agreement": {"margin": 0.05, "all methods": {"on_each_member's_sign": {"agree": 4, "disagree": 0}, "on_each_pair's_order": {"agree": 2, "disagree": 1, "too_close_to_tell": 3}}, "rev-vdW-DF2 against r²SCAN+rVV10": {"on_each_member's_sign": {"agree": 4, "disagree": 0}, "on_each_pair's_order": {"agree": 2, "disagree": 0, "too_close_to_tell": 4}, "mean_difference": 0.0525, "mean_absolute_difference_as_percent_of_the_mean_size": 6.7, "mean_absolute_difference_in_changes_between_members_as_percent_of_their_mean_size": null}, "RPBE-D3 against r²SCAN+rVV10": {"on_each_member's_sign": {"agree": 4, "disagree": 0}, "on_each_pair's_order": {"agree": 3, "disagree": 0, "too_close_to_tell": 3}, "mean_difference": -0.0825, "mean_absolute_difference_as_percent_of_the_mean_size": 11.2, "mean_absolute_difference_in_changes_between_members_as_percent_of_their_mean_size": null}, "HSE06-D3 against r²SCAN+rVV10": {"on_each_member's_sign": {"agree": 3, "disagree": 0}, "on_each_pair's_order": {"agree": 0, "disagree": 0, "too_close_to_tell": 3}, "mean_difference": -0.38, "mean_absolute_difference_as_percent_of_the_mean_size": 47.5, "mean_absolute_difference_in_changes_between_members_as_percent_of_their_mean_size": null}, "ωB97M-V against r²SCAN+rVV10": {"on_each_member's_sign": {"agree": 3, "disagree": 0}, "on_each_pair's_order": {"agree": 0, "disagree": 0, "too_close_to_tell": 3}, "mean_difference": -0.167, "mean_absolute_difference_as_percent_of_the_mean_size": 20.8, "mean_absolute_difference_in_changes_between_members_as_percent_of_their_mean_size": null}}}]}